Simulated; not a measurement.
{"property": "local vibrational modes of a defect", "host": "wurtzite GaN", "formula": "GaN", "defect": "Mg on a site of Ga paired with Si on a site of Ga", "symbol": "Mg_Ga–Si_Ga", "charge": "0", "space_group_of_the_host": "P6_3mc", "series": ["Local modes of Si on a site of Ga paired with another defect, in wurtzite GaN", "Local modes of Mg_Ga–Si_Ga in wurtzite GaN, by charge", "Local modes of Mg_Ga–Si_Ga(0) across hosts"], "method": "Every value is calculated by DFT, and not measured, in the plane-wave PAW program VASP 6.6.1, and is in the meta-GGA r²SCAN unless it's under another method's name. The cell has 72 sites, on the lattice of r²SCAN in our DFT code, with one mean-value k-point, a cutoff of 500 eV and the PAW files Ga_d_GW, Mg, N_GW_new and Si. Each run began with a rough one in PBEsol. The form and spin that it starts from were the lowest at this charge in HSE06, in a search of many sites, shapes and spins in our DFT code, on an earlier build, in which this charge is stable for some Fermi levels. That leaves out states whose carrier spreads into the host's bands. Such a search misses a lower form in about 4% of cases. r²SCAN relaxed that start, and moved the light atom (Si#1) by ±0.02 Å along three axes. The other force constants began as the perfect supercell's in r²SCAN, with guessed springs for new bonds. Those that a local mode needs were then calculated, by further moves along it, until at least 95% of it lay along calculated moves. That analysis is by our own code. To compare methods, the screened hybrid HSE06 and the GGAs PBEsol and RPBE were each set to relax the defect in that cell, and to move it there along the highest of those modes, up to three (only the highest of a degenerate set), allowing for a small change in their shape. All keep that one lattice. Each method's own would change its values. There is no dispersion term, spin–orbit coupling, temperature or zero-point expansion of the lattice.", "lab_check": "For modes of heavier atoms, r²SCAN passed a check against 45 measured lines in semiconductors, with none in an oxide. It found no mode for one. Its harmonic values of the rest were 2.0% off on average and 9% at worst, and its changes between defects in one host were 8% off, with the right sign in 269 of the 270 that were over 3%. HSE06 was about 2% off, and PBEsol and RPBE 3 to 4% too low. Over both H and heavier atoms, 45 isotope shifts were 4.6% off. Most of the measured lines were read in abstracts, reviews and tables, and no mode in a gap of the host's bands was among them.", "known_error": "In 95 defects in oxides, nitrides and other crystals with wide gaps, a cell of about twice this size changed local modes by 0.5% on average and 2.6% at most, but for one that relaxed otherwise. A 2×2×2 k-mesh changed those of about 120 defects by 0.2% on average and 3% at most. Harder PAW files at 950 eV changed 115 defects' modes by 0.5% on average and 7% at most. Moving every atom changed three defects' by at most 0.2%. A mode near a band's edge can count as local in one cell and not in another, and one can be missed if it's weakly localised, above all in a gap, or if it lies mostly on a displaced neighbour. Under 1,000 cm⁻¹ HSE06's values, which come from its forces, are now and then rough. ", "definitions": "A local mode here lies outside the perfect crystal's phonon bands (over 1% above their top, or in a gap and 2.5% clear of them), and has at least 30% of its kinetic energy on the light atoms and their neighbours. The defect's other atoms may have modes of their own, which are given apart, and only where they were calculated and lie over 2% above the bands. The point group is that of the atoms within about 3 Å of the defect, to 0.05 Å. Modes that it makes degenerate are given as one, at their mean, since the cell's shape and its k-points can split them, and can lower the point group too. Wavenumbers are harmonic unless they're called anharmonic, and are for each element's commonest isotope. Whether a mode shows in infrared absorption or Raman scattering isn't calculated. A light atom's force constants and own wavenumbers are with every other atom held, along its three principal axes, and aren't lines of a spectrum. Its quartiles are those of the wavenumbers among which its kinetic energy along that axis is shared once all atoms move. Inside the host's bands these are rough, since they rest mostly on the perfect crystal's force constants, and are no sharp lines. A small v is a vacancy.", "structure_in_r²SCAN": {"shape": "One Mg lies on a 4-fold site of Ga, with 4 N at 2.02 to 2.09 Å. One Si lies on a 4-fold site of Ga, with 4 N at 1.74 to 1.79 Å. Those two atoms are 3.18 Å apart.", "point_group": "C1", "atoms_Å": {"Si#1": "0.000 0.000 0.000", "N#2": "-0.055 1.632 -0.601", "N#3": "-1.444 -0.876 -0.574", "N#4": "1.466 -0.842 -0.576", "N#5": "0.016 -0.005 1.794", "Mg#6": "1.611 2.743 -0.006"}, "largest_force_left_eV/Å": 0.004}, "electrons_in_r²SCAN": {"net_spin_μB": 0, "least_gap_within_one_spin_at_the_k_point_eV": 3.57, "energies_of_other_net_spins_above_it_unrelaxed_eV": {"2 μB": 3.54}}, "top_of_the_host's_phonon_bands_in_r²SCAN": "742 cm⁻¹, from the force constants of a perfect cell of 156 sites. Those lack the long-range field of the longest longitudinal optical waves, which may lie higher, or in a gap. Without that field a gap among the optical bands can also close, and a mode in it then isn't listed.", "local_modes": [{"r²SCAN_wavenumber_cm⁻¹": 836, "degeneracy": 1, "lies": "13% above the host's phonon bands", "motion": "It mainly stretches N#2–Si#1.", "shares_of_its_kinetic_energy": {"N#2": 0.68, "Si#1": 0.24}, "moves_for_a_longest_of_1": {"Si#1": "0.03 -0.40 0.14", "N#2": "-0.08 0.93 -0.36"}, "changes_of_bonds_with_those_moves": {"Si#1–N#2": 1.42, "Si#1–N#4": -0.16, "Si#1–N#5": -0.12}, "direction_of_Si#1's_move": "70° from the c axis", "isotopes_in_r²SCAN": [{"change": "³⁰Si in place of ²⁸Si at Si#1", "wavenumber_cm⁻¹": 829, "shift_cm⁻¹": -6.4}, {"change": "¹⁵N in place of ¹⁴N at N#2", "wavenumber_cm⁻¹": 817, "shift_cm⁻¹": -18.4}], "by_method_cm⁻¹": {"r²SCAN": 836, "HSE06": 842, "PBEsol": 818, "RPBE": 833}, "methods'_range_as_%_of_their_mean": 2.9}, {"r²SCAN_wavenumber_cm⁻¹": 774, "degeneracy": 1, "lies": "4% above the host's phonon bands, but so near them that the longest longitudinal optical waves, which the cell lacks, may reach it", "motion": "It mainly stretches N#3–Si#1.", "shares_of_its_kinetic_energy": {"N#3": 0.58, "Si#1": 0.15, "N#5": 0.02, "N#4": 0.02}, "moves_for_a_longest_of_1": {"Si#1": "0.28 0.22 0.09", "N#2": "-0.04 0.11 -0.04", "N#3": "-0.78 -0.56 -0.28", "N#4": "0.10 -0.15 -0.06", "N#5": "-0.06 -0.06 0.17", "Mg#6": "-0.03 -0.05 -0.01"}, "changes_of_bonds_with_those_moves": {"Si#1–N#3": 1.35}, "isotopes_in_r²SCAN": [{"change": "³⁰Si in place of ²⁸Si at Si#1", "wavenumber_cm⁻¹": 771, "shift_cm⁻¹": -3.4}, {"change": "¹⁵N in place of ¹⁴N at N#3", "wavenumber_cm⁻¹": 760, "shift_cm⁻¹": -14.0}], "by_method_cm⁻¹": {"r²SCAN": 774, "HSE06": 780, "PBEsol": 753, "RPBE": 769}, "methods'_range_as_%_of_their_mean": 3.5}, {"r²SCAN_wavenumber_cm⁻¹": 768, "degeneracy": 1, "lies": "3% above the host's phonon bands, but so near them that the longest longitudinal optical waves, which the cell lacks, may reach it", "motion": "It mainly stretches N#4–Si#1.", "shares_of_its_kinetic_energy": {"N#4": 0.55, "Si#1": 0.17, "N#5": 0.04}, "moves_for_a_longest_of_1": {"Si#1": "-0.36 0.14 0.06", "N#2": "0.04 0.13 -0.09", "N#3": "0.05 -0.03 -0.01", "N#4": "0.81 -0.49 -0.32", "N#5": "0.08 -0.04 0.24"}, "changes_of_bonds_with_those_moves": {"Si#1–N#3": -0.23, "Si#1–N#4": 1.38, "Si#1–N#5": 0.18}, "isotopes_in_r²SCAN": [{"change": "³⁰Si in place of ²⁸Si at Si#1", "wavenumber_cm⁻¹": 763, "shift_cm⁻¹": -4.5}, {"change": "¹⁵N in place of ¹⁴N at N#4", "wavenumber_cm⁻¹": 754, "shift_cm⁻¹": -13.9}], "by_method_cm⁻¹": {"r²SCAN": 768, "HSE06": 774, "PBEsol": 746, "RPBE": 764}, "methods'_range_as_%_of_their_mean": 3.6}, {"r²SCAN_wavenumber_cm⁻¹": 757, "degeneracy": 1, "lies": "2% above the host's phonon bands, but so near them that the longest longitudinal optical waves, which the cell lacks, may reach it", "motion": "It mainly stretches N#5–Si#1.", "shares_of_its_kinetic_energy": {"N#5": 0.45, "Si#1": 0.17}, "moves_for_a_longest_of_1": {"Si#1": "0.03 -0.06 -0.44", "N#2": "-0.03 0.12 0.06", "N#3": "-0.01 0.01 0.10", "N#4": "-0.05 0.03 0.12", "N#5": "0.00 -0.02 1.00"}, "changes_of_bonds_with_those_moves": {"Si#1–N#3": -0.18, "Si#1–N#4": -0.28, "Si#1–N#5": 1.44}, "isotopes_in_r²SCAN": [{"change": "³⁰Si in place of ²⁸Si at Si#1", "wavenumber_cm⁻¹": 753, "shift_cm⁻¹": -4.4}, {"change": "¹⁵N in place of ¹⁴N at N#5", "no_value": "It then mixes with other modes, or no longer counts as local."}]}, {"r²SCAN_wavenumber_cm⁻¹": 524, "degeneracy": 1, "lies": "in the gap between the host's phonon bands, from 342 to 538 cm⁻¹", "motion": "It's mostly a motion of other atoms, with under a tenth of its kinetic energy on Si#1.", "shares_of_its_kinetic_energy": {"N#5": 0.28, "N#3": 0.23, "N#4": 0.16, "N#2": 0.15, "Mg#6": 0.02}, "moves_for_a_longest_of_1": {"Si#1": "-0.07 -0.03 -0.01", "N#2": "0.65 0.14 0.30", "N#3": "0.21 0.11 -0.87", "N#4": "0.28 -0.02 0.71", "N#5": "-0.97 -0.25 0.00", "Mg#6": "-0.19 -0.09 -0.06"}}, {"r²SCAN_wavenumber_cm⁻¹": 514, "degeneracy": 1, "lies": "in the gap between the host's phonon bands, from 342 to 538 cm⁻¹", "motion": "It's mostly a motion of other atoms, with under a tenth of its kinetic energy on Si#1.", "shares_of_its_kinetic_energy": {"N#2": 0.28, "N#4": 0.27, "N#3": 0.2, "N#5": 0.08, "Mg#6": 0.05}, "moves_for_a_longest_of_1": {"N#2": "0.85 0.25 0.46", "N#3": "-0.47 0.69 0.12", "N#4": "-0.56 -0.63 -0.47", "N#5": "0.30 -0.46 0.00", "Mg#6": "-0.24 -0.15 -0.14"}}, {"r²SCAN_wavenumber_cm⁻¹": 416, "degeneracy": 1, "lies": "in the gap between the host's phonon bands, from 342 to 538 cm⁻¹", "shares_of_its_kinetic_energy": {"Si#1": 0.31, "Mg#6": 0.2, "N#2": 0.09, "N#4": 0.05, "N#3": 0.05, "N#5": 0.05}, "moves_for_a_longest_of_1": {"Si#1": "-0.17 -0.96 0.21", "N#2": "0.07 -0.69 0.29", "N#3": "-0.26 -0.50 0.01", "N#4": "-0.05 -0.57 0.06", "N#5": "-0.06 -0.51 0.18", "Mg#6": "0.56 0.66 0.10"}, "changes_of_bonds_with_those_moves": {"Si#1–N#2": 0.22}, "direction_of_Si#1's_move": "78° from the c axis", "isotopes_in_r²SCAN": [{"change": "³⁰Si in place of ²⁸Si at Si#1", "wavenumber_cm⁻¹": 411, "shift_cm⁻¹": -4.4}, {"change": "²⁶Mg in place of ²⁴Mg at Mg#6", "wavenumber_cm⁻¹": 412, "shift_cm⁻¹": -3.1}]}, {"r²SCAN_wavenumber_cm⁻¹": 400, "degeneracy": 1, "lies": "in the gap between the host's phonon bands, from 342 to 538 cm⁻¹", "shares_of_its_kinetic_energy": {"Si#1": 0.42, "N#4": 0.12, "N#3": 0.09, "N#5": 0.04, "N#2": 0.03, "Mg#6": 0.03}, "moves_for_a_longest_of_1": {"Si#1": "-0.97 0.23 -0.07", "N#2": "-0.30 0.21 -0.04", "N#3": "-0.66 0.06 -0.11", "N#4": "-0.74 0.17 0.02", "N#5": "-0.41 0.11 -0.06", "Mg#6": "0.15 0.23 0.07"}, "changes_of_bonds_with_those_moves": {"Si#1–N#3": -0.16, "Si#1–N#4": 0.19}, "direction_of_Si#1's_move": "86° from the c axis", "isotopes_in_r²SCAN": [{"change": "³⁰Si in place of ²⁸Si at Si#1", "wavenumber_cm⁻¹": 395, "shift_cm⁻¹": -5.8}]}, {"r²SCAN_wavenumber_cm⁻¹": 396, "degeneracy": 1, "lies": "in the gap between the host's phonon bands, from 342 to 538 cm⁻¹", "shares_of_its_kinetic_energy": {"Si#1": 0.42, "N#5": 0.13, "N#4": 0.06, "N#3": 0.06, "N#2": 0.03}, "moves_for_a_longest_of_1": {"Si#1": "0.06 -0.17 -0.98", "N#2": "0.04 0.02 -0.40", "N#3": "-0.08 -0.11 -0.49", "N#4": "0.14 -0.14 -0.51", "N#5": "0.02 -0.14 -0.76", "Mg#6": "0.13 0.08 -0.01"}, "changes_of_bonds_with_those_moves": {"Si#1–N#5": 0.22}, "direction_of_Si#1's_move": "10° from the c axis", "isotopes_in_r²SCAN": [{"change": "³⁰Si in place of ²⁸Si at Si#1", "wavenumber_cm⁻¹": 390, "shift_cm⁻¹": -5.7}, {"change": "¹⁵N in place of ¹⁴N at N#5", "wavenumber_cm⁻¹": 394, "shift_cm⁻¹": -1.8}]}], "light_atoms_in_r²SCAN": [{"atom": "Si#1", "neighbours_Å": {"N#2": 1.74, "N#3": 1.784, "N#4": 1.786, "N#5": 1.795}, "principal_axes": [{"axis": "-0.08 0.95 -0.29", "force_constant_eV/Å²": 33.6, "own_wavenumber_cm⁻¹": 571, "quartiles_cm⁻¹": [400, 420, 770]}, {"axis": "1.00 0.07 -0.06", "force_constant_eV/Å²": 29.0, "own_wavenumber_cm⁻¹": 531, "quartiles_cm⁻¹": [400, 400, 680]}, {"axis": "0.04 0.30 0.95", "force_constant_eV/Å²": 27.9, "own_wavenumber_cm⁻¹": 521, "quartiles_cm⁻¹": [400, 400, 660]}]}], "bonds_by_method_Å": {"mean from Si#1 to N#2, N#3, N#4 and N#5": {"r²SCAN": 1.776, "HSE06": 1.777, "PBEsol": 1.785, "RPBE": 1.777}}, "host_crystal": {"primitive_cell_Å": ["3.1839 0.0000 0.0000", "-1.5920 2.7574 0.0000", "0.0000 0.0000 5.1846"], "supercell_matrices": {"72 sites": [[-2, 1, 1], [2, -1, 1], [3, 3, 1]]}}, "run_times": ["r²SCAN relaxation, force constants and local modes, in VASP, in the small cell (72 atoms): 7,234 s on 16 vCPUs (Intel Xeon).", "HSE06 relaxation and displacements, in VASP, in the small cell (72 atoms): 2,490 s on 32 vCPUs (AMD EPYC).", "PBEsol relaxation and displacements, in VASP, in the small cell (72 atoms): 480 s on 16 vCPUs (AMD EPYC).", "RPBE relaxation and displacements, in VASP, in the small cell (72 atoms): 801 s on 16 vCPUs (AMD EPYC).", "r²SCAN single point at another spin, in VASP, in the small cell (72 atoms): 206 s on 16 vCPUs (AMD EPYC)."]}